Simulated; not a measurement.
{"material": "amorphous La₅₃Si₂₈Al₁₉ oxide", "family": "silicate, aluminate and oxynitride glasses", "design": {"Al": 19, "Mg": 0, "Sr": 0, "La": 53, "Y": 0, "Sc": 0, "Ta": 0, "Ti": 0, "nitrogen": 0}, "nominal_atomic_percent": {"La": 20.08, "Si": 10.61, "Al": 7.2, "O": 62.12}, "method": "One small cell of this glass, which a learned potential quenched from the melt. r²SCAN in the DFT code relaxed the atoms without spin, in a cell whose volume the potential had set, and HSE06 was run on the result. A gap lies between a cell's highest filled and lowest empty levels at Γ, so tail and defect states count. The formation energy is from the elements' crystals and O₂ and N₂ molecules, with no correction. The quench is many orders of magnitude faster than any real melt's, and the glass has no hydrogen or pores, so a deposited film may be denser or lighter. This composition may crystallise or unmix when it is really melted.", "check_against_measurements": "None of these values has been checked against measurements.", "atoms_in_the_cell": {"Al": 6, "La": 16, "O": 49, "Si": 8}, "shows_crystalline_order": false, "formation_energy_ev_per_atom": -3.427, "r2scan_gap_ev": 4.211, "hse06_gap_ev": 5.303, "relaxation": {"converged": true, "steps": 6, "energy_change_ev": -0.093, "largest_force_left_ev_per_angstrom": 0.052}, "structure_from_the_learned_potential": {"cubic_cell_side_angstrom": 10.545, "positions_angstrom": {"Al": [[9.054, 6.695, 4.719], [2.873, 1.607, 9.469], [3.212, 1.479, 6.521], [1.09, 3.524, 7.699], [0.587, 6.402, 6.825], [6.95, 8.627, 6.207]], "La": [[1.552, 0.176, 1.676], [1.074, 9.575, 8.559], [5.03, 9.849, 8.876], [0.633, 3.43, 4.462], [10.094, 6.238, 9.763], [9.244, 2.333, 9.55], [1.703, 3.905, 1.004], [5.435, 0.238, 4.131], [3.79, 5.07, 8.356], [7.625, 4.951, 6.891], [9.112, 0.815, 5.991], [7.997, 8.847, 1.619], [1.143, 6.999, 2.928], [5.51, 2.118, 0.842], [4.21, 4.214, 4.395], [8.082, 4.952, 2.307]], "O": [[1.189, 1.161, 10.042], [0.209, 6.868, 5.167], [8.161, 4.463, 9.346], [5.744, 5.908, 3.061], [1.643, 5.003, 6.932], [3.643, 8.096, 9.488], [6.002, 5.817, 8.847], [5.173, 8.617, 6.194], [9.302, 8.579, 9.834], [1.441, 9.287, 3.684], [9.054, 7.311, 3.069], [10.477, 2.647, 6.727], [3.908, 7.55, 4.037], [5.068, 1.297, 6.418], [9.203, 1.887, 3.843], [5.707, 1.789, 8.911], [5.009, 2.36, 3.179], [7.214, 0.625, 2.447], [0.43, 3.84, 9.325], [3.504, 3.087, 10.371], [7.705, 7.166, 5.721], [8.773, 4.933, 4.564], [3.844, 7.19, 1.528], [5.839, 8.62, 2.625], [3.052, 0.322, 8.022], [1.599, 8.309, 0.721], [2.714, 2.77, 5.355], [7.22, 10.158, 10.161], [7.718, 6.476, 0.388], [2.207, 4.937, 3.308], [1.299, 2.232, 2.558], [6.253, 4.33, 0.615], [2.349, 5.941, 10.33], [0.95, 7.425, 8.189], [7.573, 2.351, 7.126], [4.178, 6.132, 6.242], [8.557, 2.602, 1.321], [5.392, 3.777, 6.972], [7.327, 8.999, 7.882], [10.387, 5.352, 1.496], [9.275, 0.179, 8.411], [9.668, 0.157, 1.777], [2.525, 8.297, 6.011], [2.646, 2.683, 7.94], [9.59, 5.818, 7.442], [0.639, 10.102, 6.177], [3.808, 0.482, 0.102], [3.059, 0.172, 5.208], [7.357, 10.004, 5.226]], "Si": [[8.291, 9.583, 9.071], [8.697, 1.343, 2.386], [2.893, 7.425, 0.196], [4.939, 7.277, 2.76], [6.929, 5.312, 10.063], [1.862, 9.615, 5.222], [3.984, 7.614, 5.684], [5.952, 2.292, 7.39]]}}, "structure_relaxed_by_dft": {"cubic_cell_side_angstrom": 10.545, "positions_angstrom": {"Al": [[9.035, 6.682, 4.71], [2.888, 1.627, 9.467], [3.2, 1.486, 6.519], [1.106, 3.534, 7.708], [0.584, 6.392, 6.828], [6.954, 8.63, 6.199]], "La": [[1.545, 0.187, 1.701], [1.064, 9.577, 8.592], [5.013, 9.854, 8.836], [0.651, 3.423, 4.465], [10.088, 6.23, 9.768], [9.316, 2.328, 9.575], [1.751, 3.905, 1.025], [5.432, 0.238, 4.13], [3.807, 5.039, 8.388], [7.621, 4.963, 6.913], [9.12, 0.823, 5.991], [7.97, 8.844, 1.614], [1.118, 6.986, 2.94], [5.542, 2.107, 0.814], [4.225, 4.212, 4.412], [8.076, 4.945, 2.31]], "O": [[1.199, 1.203, 10.062], [0.192, 6.824, 5.165], [8.172, 4.471, 9.376], [5.733, 5.924, 3.046], [1.659, 5.008, 6.94], [3.617, 8.143, 9.501], [6.023, 5.843, 8.847], [5.176, 8.634, 6.169], [9.285, 8.583, 9.832], [1.44, 9.267, 3.711], [9.05, 7.299, 3.063], [10.491, 2.628, 6.774], [3.907, 7.551, 4.037], [5.062, 1.291, 6.399], [9.208, 1.872, 3.829], [5.742, 1.793, 8.87], [5.007, 2.351, 3.145], [7.215, 0.591, 2.466], [0.463, 3.86, 9.34], [3.534, 3.115, 10.335], [7.712, 7.165, 5.734], [8.749, 4.926, 4.573], [3.833, 7.208, 1.528], [5.804, 8.647, 2.613], [3.03, 0.338, 8.021], [1.568, 8.287, 0.707], [2.71, 2.781, 5.353], [7.191, 10.149, 10.159], [7.701, 6.487, 0.409], [2.207, 4.918, 3.328], [1.306, 2.226, 2.557], [6.235, 4.339, 0.601], [2.395, 5.937, 10.313], [0.914, 7.434, 8.187], [7.552, 2.37, 7.028], [4.215, 6.14, 6.247], [8.519, 2.567, 1.311], [5.382, 3.773, 6.951], [7.325, 9.003, 7.879], [10.392, 5.33, 1.514], [9.257, 0.19, 8.428], [9.659, 0.155, 1.752], [2.542, 8.284, 6.026], [2.666, 2.699, 7.94], [9.604, 5.771, 7.463], [0.635, 10.064, 6.195], [3.836, 0.501, 0.086], [3.031, 0.183, 5.205], [7.362, 10.022, 5.237]], "Si": [[8.27, 9.587, 9.074], [8.687, 1.322, 2.383], [2.88, 7.431, 0.193], [4.93, 7.289, 2.757], [6.928, 5.324, 10.072], [1.866, 9.598, 5.241], [3.998, 7.611, 5.679], [5.953, 2.294, 7.351]]}}, "run_times": ["a learned potential's quench at 7 K/ps in LAMMPS, 4 melts to a run, 4 runs (399 to 401 atoms): 2,780 to 2,839 s each on 4 vCPUs (AMD EPYC).", "a learned potential's quench of 6 small cells in LAMMPS (79 atoms): 216 s on 4 vCPUs (AMD EPYC).", "r²SCAN relaxation, 6 runs (79 to 82 atoms): 27 to 76 s each on 16 vCPUs (AMD EPYC).", "r²SCAN single point, 6 runs (79 to 82 atoms): 9 to 14 s each on 16 vCPUs (AMD EPYC, Intel Xeon).", "HSE06 single point, 6 runs (79 to 82 atoms): 19 to 27 s each on 16 vCPUs (AMD EPYC, Intel Xeon)."]}